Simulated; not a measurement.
{"material": "P-6m2 WN(10-10) on F-43m GaN(100)", "family": "metals on semiconductors and insulators", "design": {"substrate": "GaN F-43m", "film": "WN", "fit": 1}, "method": "One abrupt interface between two stoichiometric slabs in vacuum, at 0 K, with the film strained to the substrate. Indices are on the axes of each space group's standard setting. Each crystal was relaxed beforehand in r²SCAN+rVV10 in VASP. The learned potential PET-MAD ranked its faces and endings, and with D3 chose the arrangement, and but for magnetic metals and some other magnets set the film's thinning and inner displacements and each slab's far face, which DFT holds as they are. r²SCAN+rVV10 in our DFT code (PAW, 480 eV, dipole correction) relaxed up to 6 Å on each side of the interface, and the same atoms of each slab alone, for up to three pairs of endings. The values are those of the pair with the highest work of separation less the cost of its two cuts, which is the potential's less what the bare slabs gain in DFT. Band edges are those of the unstrained bulk crystals in HSE06, plus any spin–orbit shift from r²SCAN in VASP, lined up by the atoms' potentials in each slab's middle, and followed to the interface along any field there.", "check_against_measurements": {"summary": "The barriers were compared with published measurements on 249 pairs, whatever face was measured and with a pair's two barriers related by its measured gap, and were 0.45 eV off for electrons and 0.53 for holes (root mean square), with the largest misses on wide gaps. Their differences between two substrates under one metal beat predicting none, though for electrons only narrowly without the gaps of over 5 eV, but those between two metals on one substrate didn't: they were 0.44 eV off against 0.38, though 70% of those measured at 0.2 eV or more had the right sign. The works were compared with those of 62 pairs, mostly from liquid drops on ceramics or glass and then raised by 28% (the median by which the solid metals' calculated surface energies exceed their liquids' measured surface tensions), and were 0.76 J/m² too high on average, most of all on nitrides, SiC and diamond, and their differences were worse than predicting none (1.04 against 0.54 J/m²). The dipole is unchecked. Where two metals' barriers were calculated to differ by 0.65 eV or more, the measured difference was typically a third of that, so a ranking of metals is the calculation's, and may not hold in real contacts. The 25 electron barriers that were calculated at 0.6 eV or less, with 1.5 eV or more for holes, were 0.5 eV too low on average. About a fifth of the library was added after this comparison: most of its magnets, ordered alloys and semimetals, every crystal of over 24 atoms, and those with Pr, Nd or a noble gas. Eleven electron barriers with those metals, seven of them Cr's, were then 0.77 eV off, or 0.43 without Cr on BN, which was 2.2 eV too low. Three more were stopped unfinished.", "properties": {"electron barrier": {"bar": "missed, with an error in a change of substrate of 0.63 eV, against a bar of 0.40 and 1.31 for predicting no change", "least_change_taken_as_resolved": "0.65 eV"}, "hole barrier": {"bar": "missed, with an error in a change of substrate of 0.80 eV, against a bar of 0.40 and 1.71 for predicting no change", "least_change_taken_as_resolved": "0.8 eV"}}, "failed": {"a barrier's change between two metals on one substrate": "an error of 0.44 eV, against a bar of 0.40 and 0.38 for predicting no change", "work of separation": "an error in a change of 1.04 J/m², against a bar of 0.45 and 0.54 for predicting no change"}}, "known_limit": "Against measurements of liquid metals on crystals with a gap, this method's works of separation did worse than predicting no change. They are those of ideal, clean faces, and can be many times the measured ones, above all on diamond, SiC and nitrides. Our DFT code often warns that a k-mesh, which is shifted off Γ, lacks the crystal's symmetry. For 107 bulk crystals with that warning, the HSE06 gaps were within 0.1 eV of VASP's. Its effect on the slabs is untested.", "warnings": ["Nothing tests how far the two crystals would react in time, or whether this interface could be grown. Other faces, endings or oxygen contents can give very different values."], "caution": "Some of these results are doubtful; see the notes after them.", "substrate": {"formula": "GaN", "space_group": "F-43m", "lattice_lengths_A": [4.497, 4.497, 4.497], "face": "(100)", "cells_in_the_ending": 2, "outer_planes_before_relaxing": "N, Ga₂ at 1.1 Å, N₂ at 2.2 Å", "on_the_relaxed_bare_face": "each element's outermost atom lies at a depth of 0.0 Å for N and 1.2 Å for Ga", "hse06_gap_eV": 3.0, "r2scan_rvv10_gap_without_spin_orbit_coupling_eV": 2.14, "spin_orbit_coupling_included": true, "bare_ionisation_energy_eV": 9.23, "bare_electron_affinity_eV": 6.23}, "film": {"formula": "WN", "space_group": "P-6m2", "lattice_lengths_A": [2.845, 2.845, 2.888], "face": "(10-10)", "cells_in_the_ending": 1, "outer_planes_before_relaxing": "N, W at 0.8 Å, N at 2.5 Å", "on_the_relaxed_bare_face": "each element's outermost atom lies at a depth of 0.0 Å for N and 0.7 Å for W", "note": "The lattice lengths are the unstrained crystal's, and the bare levels the strained film's.", "bare_work_function_eV": 5.03}, "fit": "5 cells of WN(10-10) on 4 of GaN(100), with [1-21-6] along [01-1], in 40.4 Å² and 122 atoms; the film is strained by +0.0% and −1.5% in the plane and +0.9% along its normal", "values": {"electron_barrier_eV": 1.28, "hole_barrier_eV": 1.73, "work_of_separation_J_per_m2": 3.06, "shortest_distance_across_A": 1.77, "interface_dipole_eV": -2.47}, "standard_errors": {}, "definitions": {"electron_barrier_eV": "The substrate's conduction edge less the Fermi level.", "hole_barrier_eV": "The Fermi level less the substrate's valence edge.", "work_of_separation_J_per_m2": "The energy to part the interface into two relaxed slabs, with the film still strained.", "shortest_distance_across_A": "The shortest distance between an atom of the substrate and one of the film.", "interface_dipole_eV": "How far joining raises the film's levels against the substrate's, from where a common vacuum level puts them."}, "search": ["the learned potential PET-MAD, with D3's dispersion, relaxed 32 placings of 2 pairs of endings, and has a work of separation of 1.67 J/m² for this one", "GaN(100) is made neutral by a partly filled outer plane, and ends, before relaxing and in 2 cells of its face, in N, Ga₂ at 1.1 Å, N₂ at 2.2 Å", "WN ends, before relaxing and in one cell of its face, in N, W at 0.8 Å, N at 2.5 Å"], "other_endings": ["in the same DFT with GaN ending in Ga, N₂ at 1.1 Å, Ga₂ at 2.2 Å, which ranks 1.75 J/m² behind: electron barrier 2.33 eV, hole barrier 0.68 eV, dipole +0.26 eV and work of separation 0.94 J/m², with a bare ionisation energy of 5.44 eV for GaN and N–Ga nearest across (its joined cell's furthest atom, of Ga, moved 0.36 Å)"], "bonding": "shortest distance across 1.77 Å (W–N, the film's atom first); contacts within 1.17 times their covalent radii and 0.7 Å of both atoms' shortest: W–N 4.9 per nm² at 1.77 Å", "structure": {"cell_A": [[0.0, 6.359, 0.0], [-6.359, 0.0, 0.0], [0.0, 0.0, 46.08]], "symbols": "N Ga Ga N N Ga Ga N N Ga Ga N N Ga Ga N N Ga Ga N N Ga Ga N N Ga Ga N N Ga Ga N N Ga Ga N N Ga Ga N N Ga Ga N N Ga Ga N N Ga Ga N N Ga Ga N N Ga Ga N N Ga Ga N N Ga Ga N N Ga Ga N W N W N W N W N W N W N W N W N W N W N W N W N W N W N W N W N W N W N W N W N W N W N W N W N W N", "substrate_atoms": 72, "positions_from_the_learned_potential_A": [[-0.06, 1.59, 7.05], [-3.17, 3.44, 8.27], [-6.35, 2.92, 8.27], [-4.77, 3.18, 9.37], [-1.59, 3.18, 9.37], [-4.75, 1.59, 10.51], [-4.79, 4.77, 10.51], [-0.0, 1.59, 11.61], [-6.36, 4.77, 11.63], [-3.18, 3.18, 12.75], [-0.0, 3.18, 12.75], [-4.77, 3.18, 13.87], [-1.59, 3.18, 13.87], [-1.59, 4.77, 15.0], [-1.59, 1.59, 15.0], [-0.0, 1.59, 16.12], [-0.0, 4.77, 16.12], [-3.18, 3.18, 17.24], [0.0, 3.18, 17.24], [-4.77, 3.18, 18.37], [-1.59, 3.18, 18.37], [-4.77, 1.59, 19.49], [-4.77, 4.77, 19.49], [0.0, 1.59, 20.62], [0.0, 4.77, 20.62], [-3.18, 3.16, 21.73], [-0.0, 3.16, 21.74], [-4.77, 3.15, 22.87], [-1.6, 3.12, 22.86], [-1.63, 4.75, 23.89], [-1.58, 1.57, 24.05], [-6.32, 1.62, 25.27], [-0.03, 4.83, 24.88], [-0.03, 6.27, 26.2], [-6.11, 3.39, 26.19], [-1.43, 3.78, 26.97], [-3.24, 4.77, 7.05], [-6.35, 0.26, 8.27], [-3.17, 6.1, 8.27], [-1.59, 6.36, 9.37], [-4.77, 0.0, 9.37], [-1.57, 4.77, 10.51], [-1.61, 1.59, 10.51], [-3.18, 4.77, 11.61], [-3.18, 1.59, 11.63], [-0.0, 6.36, 12.75], [-3.18, 6.36, 12.75], [-1.59, 6.36, 13.87], [-4.77, 6.36, 13.87], [-4.77, 1.59, 15.0], [-4.77, 4.77, 15.0], [-3.18, 4.77, 16.12], [-3.18, 1.59, 16.12], [0.0, 0.0, 17.24], [-3.18, 0.0, 17.24], [-1.59, 0.0, 18.37], [-4.77, 0.0, 18.37], [-1.59, 4.77, 19.49], [-1.59, 1.59, 19.49], [-3.18, 4.77, 20.62], [-3.18, 1.59, 20.62], [-0.0, 0.01, 21.73], [-3.17, 0.02, 21.72], [-1.59, 0.03, 22.86], [-4.75, 0.05, 22.83], [-4.75, 1.58, 24.02], [-4.76, 4.8, 23.88], [-3.18, 4.75, 25.01], [-3.19, 1.51, 25.26], [-3.09, 3.21, 26.22], [-3.34, 6.18, 26.36], [-4.99, 5.29, 27.0], [-0.04, 1.39, 39.03], [-0.68, 5.84, 38.3], [-1.31, 0.76, 36.64], [-1.95, 5.21, 35.79], [-0.04, 1.39, 34.15], [-0.68, 5.84, 33.31], [-1.3, 0.76, 31.69], [-1.95, 5.23, 30.86], [-0.04, 1.41, 29.26], [-0.69, 6.03, 28.37], [-5.13, 5.21, 39.03], [-5.77, 3.3, 38.3], [-0.04, 4.57, 36.64], [-0.68, 2.66, 35.79], [-5.13, 5.21, 34.15], [-5.77, 3.3, 33.31], [-0.04, 4.57, 31.66], [-0.67, 2.66, 30.89], [-5.12, 5.21, 28.95], [-5.7, 3.16, 28.43], [-3.86, 2.67, 39.03], [-4.5, 0.76, 38.3], [-5.13, 2.03, 36.64], [-5.77, 0.12, 35.79], [-3.86, 2.66, 34.15], [-4.5, 0.76, 33.31], [-5.15, 2.01, 31.69], [-5.76, 0.09, 30.86], [-3.84, 2.67, 29.21], [-4.48, 0.84, 28.56], [-2.59, 0.12, 39.03], [-3.22, 4.57, 38.3], [-3.86, 5.84, 36.64], [-4.5, 3.94, 35.79], [-2.59, 0.12, 34.15], [-3.23, 4.57, 33.31], [-3.85, 5.83, 31.65], [-4.5, 3.92, 30.87], [-2.59, 0.11, 29.16], [-3.23, 4.55, 28.6], [-1.32, 3.94, 39.03], [-1.95, 2.03, 38.3], [-2.59, 3.3, 36.64], [-3.22, 1.39, 35.79], [-1.32, 3.94, 34.15], [-1.95, 2.03, 33.31], [-2.6, 3.3, 31.67], [-3.22, 1.4, 30.91], [-1.31, 3.95, 28.78], [-1.97, 1.93, 28.58]], "relaxed_positions_A": [[-0.06, 1.59, 7.05], [-3.17, 3.44, 8.27], [-6.35, 2.92, 8.27], [-4.77, 3.18, 9.37], [-1.59, 3.18, 9.37], [-4.75, 1.59, 10.51], [-4.79, 4.77, 10.51], [-0.0, 1.59, 11.61], [-6.36, 4.77, 11.63], [-3.18, 3.18, 12.75], [0.0, 3.18, 12.75], [-4.77, 3.18, 13.87], [-1.59, 3.18, 13.87], [-1.59, 4.77, 15.0], [-1.59, 1.59, 15.0], [0.0, 1.59, 16.12], [0.0, 4.77, 16.12], [-3.18, 3.18, 17.24], [0.0, 3.18, 17.24], [-4.77, 3.18, 18.37], [-1.59, 3.18, 18.37], [-4.77, 1.59, 19.49], [-4.77, 4.77, 19.49], [0.0, 1.59, 20.62], [0.0, 4.77, 20.62], [-3.19, 3.17, 21.73], [0.0, 3.17, 21.74], [-4.77, 3.17, 22.86], [-1.6, 3.16, 22.83], [-1.6, 4.73, 23.95], [-1.6, 1.6, 23.99], [-6.36, 1.58, 25.11], [-0.0, 4.76, 25.01], [-0.27, 6.31, 26.16], [-6.1, 3.21, 26.17], [-1.45, 3.57, 27.23], [-3.24, 4.77, 7.05], [-6.35, 0.26, 8.27], [-3.17, 6.1, 8.27], [-1.59, 6.36, 9.37], [-4.77, 0.0, 9.37], [-1.57, 4.77, 10.51], [-1.61, 1.59, 10.51], [-3.18, 4.77, 11.61], [-3.18, 1.59, 11.63], [0.0, 6.36, 12.75], [-3.18, 6.36, 12.75], [-1.59, 6.36, 13.87], [-4.77, 6.36, 13.87], [-4.77, 1.59, 15.0], [-4.77, 4.77, 15.0], [-3.18, 4.77, 16.12], [-3.18, 1.59, 16.12], [0.0, 0.0, 17.24], [-3.18, 0.0, 17.24], [-1.59, 0.0, 18.37], [-4.77, 0.0, 18.37], [-1.59, 4.77, 19.49], [-1.59, 1.59, 19.49], [-3.18, 4.77, 20.62], [-3.18, 1.59, 20.62], [-0.01, 0.0, 21.74], [-3.17, 0.0, 21.73], [-1.59, 0.0, 22.86], [-4.76, 0.02, 22.83], [-4.76, 1.57, 23.99], [-4.76, 4.8, 23.95], [-3.18, 4.76, 25.06], [-3.18, 1.58, 25.13], [-3.44, 3.2, 26.22], [-2.91, 6.32, 26.21], [-4.93, 5.92, 27.23], [-0.02, 1.52, 40.09], [-0.65, 5.97, 39.36], [-1.29, 0.89, 37.7], [-1.92, 5.34, 36.85], [-0.02, 1.52, 35.21], [-0.65, 5.97, 34.38], [-1.27, 0.88, 32.75], [-1.94, 5.39, 31.91], [-0.02, 1.52, 30.31], [-0.66, 6.05, 29.46], [-5.1, 5.34, 40.09], [-5.74, 3.43, 39.36], [-0.02, 4.7, 37.7], [-0.65, 2.79, 36.85], [-5.1, 5.34, 35.21], [-5.74, 3.43, 34.38], [-0.02, 4.7, 32.76], [-0.62, 2.75, 31.95], [-5.15, 5.4, 28.91], [-5.73, 3.34, 29.46], [-3.83, 2.79, 40.09], [-4.47, 0.89, 39.36], [-5.1, 2.16, 37.7], [-5.74, 0.25, 36.85], [-3.83, 2.79, 35.21], [-4.47, 0.88, 34.38], [-5.12, 2.16, 32.75], [-5.77, 0.28, 31.95], [-3.83, 2.82, 30.27], [-4.45, 0.87, 29.66], [-2.56, 0.25, 40.09], [-3.2, 4.7, 39.36], [-3.83, 5.97, 37.7], [-4.47, 4.06, 36.85], [-2.56, 0.25, 35.21], [-3.2, 4.7, 34.38], [-3.83, 5.97, 32.72], [-4.45, 4.01, 31.91], [-2.56, 0.23, 30.27], [-3.2, 4.7, 29.52], [-1.29, 4.07, 40.09], [-1.92, 2.16, 39.36], [-2.56, 3.43, 37.7], [-3.2, 1.52, 36.85], [-1.29, 4.06, 35.21], [-1.93, 2.16, 34.38], [-2.56, 3.43, 32.72], [-3.2, 1.52, 31.94], [-1.22, 4.03, 28.93], [-1.94, 2.18, 29.65]], "largest_force_eV_per_A": 0.051}, "notes_on_the_results": {"warnings": ["The slab of GaN carries a field, by which its levels are put 0.29 eV higher at the interface than in its middle. The values are less sure for that.", "Alone, the slab of GaN has states deep in its gap, as a face that isn't fully reconstructed does. Its bare levels, the dipole and the work may therefore be far from a real surface's, and so may the line-up where the crystals hardly bond.", "The joined cell has rearranged, moving an atom of W in WN by 1.3 Å, and another search could end elsewhere."]}, "run_times": ["structure search with the learned potential PET-MAD and D3 (122 atoms): 206 s on 16 vCPUs (AMD EPYC).", "r²SCAN+rVV10 potentials and edges of a bulk crystal in our DFT code (2 atoms): 6 s on 16 vCPUs (AMD EPYC).", "HSE06 band edges of a bulk crystal in our DFT code (2 atoms): 4 s on 16 vCPUs (AMD EPYC).", "r²SCAN+rVV10 relaxation of a slab in our DFT code, 5 runs (50 to 122 atoms): 70 to 1,494 s each on 16 vCPUs (AMD EPYC, Intel Xeon).", "r²SCAN+rVV10 single point of a slab in our DFT code, 5 runs (50 to 122 atoms): 61 to 610 s each on 16 vCPUs (AMD EPYC, Intel Xeon)."]}